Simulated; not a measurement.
{"material": "P6₃/mmc WS₂(0001) on C2/c SrGa₄O₇(100)", "family": "junctions of semiconductors and insulators", "design": {"substrate": "SrGa4O7", "film": "WS2", "fit": 1}, "method": "One abrupt interface between two stoichiometric slabs in vacuum, at 0 K, with the film strained to the substrate. Indices are on the axes of each space group's standard setting. Each crystal was relaxed beforehand in r²SCAN+rVV10 in VASP. The learned potential PET-MAD ranked its faces and endings, and with D3 chose the arrangement, and but for magnetic metals and some other magnets set the film's thinning and inner displacements and each slab's far face, which DFT holds as they are. r²SCAN+rVV10 in our DFT code (PAW, 480 eV, dipole correction) relaxed up to 6 Å on each side of the interface, and the same atoms of each slab alone, for up to three pairs of endings. The values are those of the pair with the highest work of separation less the cost of its two cuts, which is the potential's less what the bare slabs gain in DFT. Band edges are those of the unstrained bulk crystals in HSE06, plus any spin–orbit shift from r²SCAN in VASP, lined up by the atoms' potentials in each slab's middle, and followed to the interface along any field there.", "check_against_measurements": {"summary": "The valence offsets were compared with published measurements on 103 pairs, whatever face was measured, and the conduction offsets on 40, many of them derived from measured gaps. They were 0.91 and 0.93 eV off (root mean square). Half of the valence offsets were within 0.38 eV, but 19 missed by over 1 eV, and the worst by 3.9 eV. Sorted afterwards, those with a face that is said to be made neutral by a partly filled plane, or with a warning of a field, did no better than predicting no change, and those with a gap of over 6 eV were about 1.2 eV off. The work and the dipole are unchecked. About a fifth of the library was added after this comparison: most of its magnets, ordered alloys and semimetals, every crystal of over 24 atoms, and those with Pr, Nd or a noble gas.", "properties": {"valence offset": {"bar": "missed, with a mean error in a change of 0.92 eV, against a bar of 0.35 and 1.76 for predicting no change", "least_change_taken_as_resolved": "0.95 eV"}, "conduction offset": {"bar": "missed, with a mean error in a change of 0.70 eV, against a bar of 0.35 and 1.42 for predicting no change", "least_change_taken_as_resolved": "0.95 eV"}}}, "warnings": ["Nothing tests how far the two crystals would react in time, or whether this interface could be grown. Other faces, endings or oxygen contents can give very different values."], "caution": "Some of these results are doubtful; see the notes after them.", "substrate": {"formula": "SrGa4O7", "space_group": "C2/c", "lattice_lengths_A": [13.459, 9.214, 5.705], "face": "(100)", "cells_in_the_ending": 1, "outer_planes_before_relaxing": "Ga₂O₄, Ga₂O₂ at 0.8 Å, Ga₂O₂ at 2.7 Å", "on_the_relaxed_bare_face": "each element's outermost atom lies at a depth of 0.0 Å for O, 0.4 Å for Ga and 4.9 Å for Sr", "hse06_gap_eV": 4.37, "r2scan_rvv10_gap_without_spin_orbit_coupling_eV": 3.16, "spin_orbit_coupling_included": true, "bare_ionisation_energy_eV": 8.57, "bare_electron_affinity_eV": 4.2}, "film": {"formula": "WS2", "space_group": "P6_3/mmc", "lattice_lengths_A": [3.167, 3.167, 12.419], "face": "(0001)", "cells_in_the_ending": 1, "outer_planes_before_relaxing": "S, W at 1.6 Å", "on_the_relaxed_bare_face": "each element's outermost atom lies at a depth of 0.0 Å for S and 1.6 Å for W", "note": "The lattice lengths are the unstrained crystal's, and the bare levels the strained film's.", "hse06_gap_eV": 1.5, "r2scan_rvv10_gap_without_spin_orbit_coupling_eV": 1.11, "spin_orbit_coupling_included": true, "bare_ionisation_energy_eV": 5.46, "bare_electron_affinity_eV": 3.96}, "fit": "6 cells of WS₂(0001) on 1 of SrGa₄O₇(100), with [1-100] along [001], in 52.6 Å² and 144 atoms; the film is strained by +4.0% and −3.0% in the plane and +0.5% along its normal", "values": {"valence_offset_eV": 1.56, "conduction_offset_eV": -1.31, "work_of_separation_J_per_m2": 0.54, "shortest_distance_across_A": 2.6, "interface_dipole_eV": -1.55, "alignment": "straddling (type I), with the lower conduction edge in WS₂ and the higher valence edge in WS₂"}, "standard_errors": {"work_of_separation_J_per_m2": 0.1, "valence_offset_eV": 0.19, "conduction_offset_eV": 0.19, "interface_dipole_eV": 0.79, "shortest_distance_across_A": 0.16}, "definitions": {"valence_offset_eV": "The film's valence edge less the substrate's.", "conduction_offset_eV": "The film's conduction edge less the substrate's.", "work_of_separation_J_per_m2": "The energy to part the interface into two relaxed slabs, with the film still strained.", "shortest_distance_across_A": "The shortest distance between an atom of the substrate and one of the film.", "interface_dipole_eV": "How far joining raises the film's levels against the substrate's, from where a common vacuum level puts them.", "standard_errors": "Rough allowances for tied endings, a field in a slab, charge in r²SCAN's bands or a semimetal's gap on the k-mesh. They aren't statistical, and leave out the method's own error."}, "search": ["the learned potential PET-MAD, with D3's dispersion, relaxed 48 placings of 3 pairs of endings, and has a work of separation of 0.56 J/m² for this one", "SrGa₄O₇ ends, before relaxing and in one cell of its face, in Ga₂O₄, Ga₂O₂ at 0.8 Å, Ga₂O₂ at 2.7 Å", "WS₂ ends, before relaxing and in one cell of its face, in S, W at 1.6 Å"], "other_endings": ["in the same DFT with SrGa₄O₇ ending in SrO, Ga₂O₄ at 1.5 Å, Ga₂O₂ at 2.3 Å (the cut goes through a plane of Sr₂O₂, and leaves it partly filled, with SrO), which ranks 0.02 J/m² behind: valence offset +1.18 eV, conduction offset −1.69 eV, dipole +0.04 eV and work of separation 0.34 J/m², with a bare ionisation energy of 6.60 eV for SrGa₄O₇ and S–O nearest across (its joined cell's furthest atom, of S, moved 1.75 Å; less sure, for a rearranged joined cell and a rearranged bare slab)", "in the same DFT with SrGa₄O₇ ending in Sr₂O₂, Ga₂O₄ at 1.5 Å, Ga₂O₂ at 2.3 Å, which ranks 0.08 J/m² behind: valence offset +0.95 eV, conduction offset −1.92 eV, dipole +1.06 eV and work of separation 0.46 J/m², with a bare ionisation energy of 5.34 eV for SrGa₄O₇ and S–O nearest across (its joined cell's furthest atom, of Sr, moved 0.90 Å; less sure, for a rearranged bare slab)", "another pair of endings ties with the first, in this ranking or in the potential's alone, so its values could have come first"], "bonding": "shortest distance across 2.60 Å (S–Ga, the film's atom first); contacts within 1.17 times their covalent radii and 0.7 Å of both atoms' shortest: S–Ga 3.8 per nm² at 2.60–2.61 Å", "structure": {"cell_A": [[5.705, 0.0, 0.0], [0.0, 9.214, 0.0], [0.0, 0.0, 56.0]], "symbols": "Sr Sr O O O O Ga Ga O O Ga Ga O O O O Ga Ga O O Ga Ga O O Sr Sr O O O O Ga Ga O O Ga Ga O O O O Ga Ga O O Ga Ga O O Sr Sr O O O O Ga Ga O O Ga Ga O O O O Ga Ga O O Ga Ga O O S W S S W S S W S S W S S W S S W S S W S S W S S W S S W S S W S S W S S W S S W S S W S S W S S W S S W S S W S S W S S W S S W S S W S S W S", "substrate_atoms": 72, "positions_from_the_learned_potential_A": [[5.21, 7.0, 7.52], [2.35, 2.21, 7.52], [4.0, 9.19, 7.19], [1.14, 0.02, 7.19], [0.57, 5.06, 8.44], [3.42, 4.14, 8.45], [2.52, 8.66, 8.29], [5.36, 0.55, 8.29], [2.92, 6.91, 8.47], [0.07, 2.3, 8.48], [2.23, 5.38, 9.15], [5.08, 3.83, 9.15], [0.17, 8.38, 9.44], [3.03, 0.83, 9.43], [2.02, 5.16, 10.98], [4.87, 4.06, 10.98], [0.3, 8.4, 11.26], [3.15, 0.81, 11.26], [5.37, 6.83, 11.96], [2.52, 2.38, 11.96], [0.36, 5.19, 11.91], [3.21, 4.03, 11.91], [1.96, 8.78, 11.94], [4.82, 0.44, 11.94], [0.63, 1.73, 13.45], [3.49, 7.49, 13.45], [0.63, 4.28, 13.45], [3.49, 4.94, 13.45], [2.16, 0.44, 14.95], [5.01, 8.78, 14.95], [3.89, 4.05, 14.99], [1.03, 5.16, 14.99], [4.53, 2.37, 15.01], [1.68, 6.84, 15.01], [3.82, 0.81, 15.63], [0.97, 8.4, 15.63], [2.22, 4.02, 15.89], [5.07, 5.2, 15.89], [3.72, 0.59, 17.48], [0.87, 8.62, 17.48], [2.13, 3.79, 17.75], [4.98, 5.42, 17.75], [1.41, 2.24, 18.36], [4.27, 6.98, 18.36], [2.06, 0.56, 18.38], [4.91, 8.66, 18.38], [3.79, 4.17, 18.42], [0.93, 5.04, 18.42], [2.46, 6.34, 19.93], [5.31, 2.88, 19.93], [2.46, 8.88, 19.93], [5.31, 0.33, 19.93], [3.91, 5.09, 21.61], [1.05, 4.12, 21.62], [5.63, 8.65, 21.49], [2.78, 0.56, 21.49], [0.57, 6.95, 21.42], [3.42, 2.26, 21.41], [5.62, 5.46, 22.16], [2.76, 3.75, 22.15], [3.97, 8.65, 22.33], [1.12, 0.56, 22.33], [5.48, 5.14, 24.06], [2.63, 4.05, 24.06], [3.85, 8.59, 24.24], [0.99, 0.6, 24.24], [2.96, 7.0, 24.58], [0.11, 2.19, 24.59], [3.74, 5.45, 24.58], [0.88, 3.73, 24.58], [5.58, 8.49, 24.72], [2.73, 0.7, 24.73], [0.03, 5.33, 48.81], [4.77, 3.79, 47.25], [0.03, 5.33, 45.69], [4.76, 3.8, 42.63], [0.02, 5.33, 41.07], [4.75, 3.8, 39.51], [0.02, 5.33, 36.39], [4.75, 3.8, 34.83], [0.02, 5.33, 33.27], [3.87, 2.29, 30.25], [4.83, 3.8, 28.68], [3.87, 2.25, 27.12], [0.03, 8.4, 48.81], [4.77, 6.86, 47.25], [0.03, 8.4, 45.69], [4.76, 6.87, 42.63], [0.02, 8.4, 41.07], [4.75, 6.87, 39.51], [0.02, 8.4, 36.39], [4.75, 6.87, 34.83], [0.02, 8.4, 33.27], [3.87, 5.34, 30.23], [4.85, 6.89, 28.69], [3.87, 5.34, 27.14], [2.88, 6.86, 48.81], [1.92, 5.33, 47.25], [2.88, 6.86, 45.69], [1.9, 5.33, 42.63], [2.87, 6.87, 41.07], [1.9, 5.33, 39.51], [2.87, 6.87, 36.39], [1.9, 5.33, 34.83], [2.87, 6.87, 33.27], [1.01, 3.82, 30.23], [1.97, 5.36, 28.68], [1.02, 3.82, 27.14], [0.03, 2.25, 48.81], [4.77, 0.72, 47.25], [0.03, 2.26, 45.69], [4.76, 0.72, 42.63], [0.02, 2.26, 41.07], [4.75, 0.73, 39.51], [0.02, 2.26, 36.39], [4.75, 0.73, 34.83], [0.02, 2.26, 33.27], [3.88, 8.41, 30.26], [4.83, 0.75, 28.71], [3.87, 8.43, 27.18], [2.88, 0.72, 48.81], [1.92, 8.4, 47.25], [2.88, 0.72, 45.69], [1.9, 8.4, 42.63], [2.87, 0.72, 41.07], [1.9, 8.4, 39.51], [2.87, 0.73, 36.39], [1.9, 8.4, 34.83], [2.87, 0.72, 33.27], [1.02, 6.87, 30.26], [1.98, 8.41, 28.71], [1.02, 6.91, 27.13], [2.88, 3.79, 48.81], [1.92, 2.26, 47.25], [2.88, 3.79, 45.69], [1.9, 2.26, 42.63], [2.87, 3.8, 41.07], [1.9, 2.26, 39.51], [2.87, 3.8, 36.39], [1.9, 2.26, 34.83], [2.87, 3.8, 33.27], [1.03, 0.75, 30.26], [2.0, 2.27, 28.69], [1.02, 0.73, 27.18]], "relaxed_positions_A": [[5.21, 7.0, 7.52], [2.35, 2.21, 7.52], [4.0, 9.19, 7.19], [1.14, 0.02, 7.19], [0.57, 5.06, 8.44], [3.42, 4.14, 8.45], [2.52, 8.66, 8.29], [5.36, 0.55, 8.29], [2.92, 6.91, 8.47], [0.07, 2.3, 8.48], [2.23, 5.38, 9.15], [5.08, 3.83, 9.15], [0.17, 8.38, 9.44], [3.03, 0.83, 9.43], [2.02, 5.16, 10.98], [4.87, 4.06, 10.98], [0.3, 8.4, 11.26], [3.15, 0.81, 11.26], [5.37, 6.83, 11.96], [2.52, 2.38, 11.96], [0.36, 5.19, 11.91], [3.21, 4.03, 11.91], [1.96, 8.78, 11.94], [4.82, 0.44, 11.94], [0.63, 1.73, 13.45], [3.49, 7.49, 13.45], [0.63, 4.28, 13.45], [3.49, 4.94, 13.45], [2.16, 0.44, 14.95], [5.01, 8.78, 14.95], [3.89, 4.05, 14.99], [1.03, 5.16, 14.99], [4.53, 2.37, 15.01], [1.68, 6.84, 15.01], [3.82, 0.81, 15.63], [0.97, 8.4, 15.63], [2.22, 4.02, 15.89], [5.07, 5.2, 15.89], [3.72, 0.59, 17.48], [0.87, 8.62, 17.48], [2.13, 3.79, 17.75], [4.98, 5.42, 17.75], [1.41, 2.24, 18.36], [4.27, 6.98, 18.36], [2.06, 0.56, 18.38], [4.91, 8.66, 18.38], [3.79, 4.17, 18.42], [0.93, 5.04, 18.42], [2.46, 6.34, 19.93], [5.31, 2.88, 19.93], [2.46, 8.88, 19.93], [5.31, 0.33, 19.93], [3.89, 5.1, 21.63], [1.04, 4.11, 21.64], [5.64, 8.65, 21.49], [2.78, 0.56, 21.49], [0.56, 6.95, 21.39], [3.41, 2.26, 21.39], [5.61, 5.47, 22.16], [2.76, 3.74, 22.15], [3.98, 8.65, 22.33], [1.13, 0.55, 22.33], [5.47, 5.15, 24.06], [2.62, 4.04, 24.06], [3.85, 8.59, 24.24], [0.99, 0.6, 24.24], [2.95, 7.01, 24.56], [0.09, 2.18, 24.57], [3.72, 5.46, 24.54], [0.86, 3.73, 24.52], [5.58, 8.48, 24.71], [2.73, 0.71, 24.72], [-0.04, 5.34, 48.97], [4.7, 3.81, 47.41], [-0.04, 5.34, 45.86], [4.68, 3.81, 42.79], [-0.06, 5.35, 41.23], [4.68, 3.81, 39.67], [-0.06, 5.35, 36.55], [4.68, 3.81, 34.99], [-0.06, 5.35, 33.43], [3.86, 2.29, 30.26], [4.83, 3.8, 28.68], [3.87, 2.26, 27.11], [-0.04, 8.41, 48.97], [4.7, 6.88, 47.41], [-0.04, 8.41, 45.86], [4.68, 6.88, 42.79], [-0.06, 8.42, 41.23], [4.68, 6.88, 39.67], [-0.06, 8.42, 36.55], [4.68, 6.88, 34.99], [-0.06, 8.42, 33.43], [3.87, 5.35, 30.22], [4.85, 6.9, 28.68], [3.87, 5.35, 27.13], [2.81, 6.88, 48.97], [1.84, 5.34, 47.41], [2.81, 6.88, 45.86], [1.83, 5.35, 42.79], [2.8, 6.88, 41.23], [1.83, 5.35, 39.67], [2.8, 6.88, 36.55], [1.83, 5.35, 34.99], [2.8, 6.88, 33.43], [1.01, 3.82, 30.22], [1.97, 5.38, 28.68], [1.02, 3.83, 27.13], [-0.04, 2.27, 48.97], [4.7, 0.74, 47.41], [-0.04, 2.27, 45.86], [4.68, 0.74, 42.79], [-0.06, 2.28, 41.23], [4.68, 0.74, 39.67], [-0.06, 2.28, 36.55], [4.68, 0.74, 34.99], [-0.06, 2.28, 33.43], [3.87, 8.42, 30.26], [4.84, 0.75, 28.71], [3.86, 8.44, 27.17], [2.81, 0.74, 48.97], [1.84, 8.41, 47.41], [2.81, 0.74, 45.86], [1.83, 8.42, 42.79], [2.8, 0.74, 41.23], [1.83, 8.42, 39.67], [2.8, 0.74, 36.55], [1.83, 8.42, 34.99], [2.8, 0.74, 33.43], [1.01, 6.89, 30.26], [1.98, 8.42, 28.71], [1.02, 6.92, 27.11], [2.81, 3.81, 48.97], [1.84, 2.27, 47.41], [2.81, 3.81, 45.86], [1.83, 2.28, 42.79], [2.8, 3.81, 41.23], [1.83, 2.28, 39.67], [2.8, 3.81, 36.55], [1.83, 2.28, 34.99], [2.8, 3.81, 33.43], [1.02, 0.76, 30.26], [2.0, 2.28, 28.68], [1.01, 0.74, 27.17]], "largest_force_eV_per_A": 0.058}, "notes_on_the_results": {"warnings": ["The joined cell has rearranged, moving an atom of S in WS₂ by 1.8 Å, and another search could end elsewhere.", "Alone, the slab of WS₂ has rearranged, moving an atom of S by 1.8 Å, much as in the joined cell. Its bare levels are that slab's, and the work is measured against it."]}, "run_times": ["structure search with the learned potential PET-MAD and D3 (144 atoms): 471 s on 16 vCPUs (AMD EPYC).", "r²SCAN+rVV10 potentials and edges of a bulk crystal in our DFT code, 2 runs (6 to 24 atoms): 7 s each on 16 vCPUs (AMD EPYC).", "HSE06 band edges of a bulk crystal in our DFT code (24 atoms): 18 s on 60 vCPUs (AMD EPYC).", "HSE06 band edges of a bulk crystal in our DFT code (6 atoms): 10 s on 16 vCPUs (AMD EPYC).", "r²SCAN+rVV10 relaxation of a slab in our DFT code, 7 runs (72 to 144 atoms): 42 to 567 s each on 16 vCPUs (AMD EPYC, Intel Xeon).", "r²SCAN+rVV10 single point of a slab in our DFT code, 7 runs (72 to 144 atoms): 25 to 222 s each on 16 vCPUs (AMD EPYC, Intel Xeon)."]}